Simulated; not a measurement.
{"property": "ideal shear strength", "host": "HfO2", "host_structure": "tetragonal", "load": "shear on (0 1 0) along [1 0 0]", "series": ["Ideal strengths of tetragonal HfO2", "The ideal strength of tetragonal crystals in shear on (0 1 0) along [1 0 0]"], "definition": "The crystal's (0 1 0) planes, whose normal is z, are sheared evenly towards [1 0 0], which is x, with its atoms and the other five stresses relaxed. The ideal strength is the first peak of the true stress against the engineering strain, along a path that keeps the cell's periodicity and the symmetry that the load leaves. It is an upper bound for a crystal with no defects, and real ones usually fail far below it.", "method": "r²SCAN, PBEsol and RPBE each relaxed the crystal and followed its own path, in VASP 6.6.1 (a patched build), in a cell of 6 atoms with 256 k-points and Gaussian smearing of 0.07 eV. All values are from plane waves to 600 eV and the PAW datasets Hf_sv_GW and O_GW_new. Stresses were corrected for the basis's Pulay stress. An optimiser of ours relaxed whatever the load's symmetry leaves free, until what was left should change the stress by about 1% or 0.02 GPa, though a point, even the peak, can be some 6% high where the crystal is about to give way. The highest point was then nudged, within that symmetry, and relaxed again more tightly. A fall of under 2% or 0.03 GPa isn't counted as a peak. The peak is the highest calculated point, so its strain can be off by half a step, and its stress can be about 2% low. HSE06 is a single point at r²SCAN's peak, on 54 k-points. Its stress is the slope of its energy along that path, with r²SCAN's change to the finer mesh added, so it only estimates its own peak. The runs had no spin. r²SCAN's path was tested near its highest stress, and further back if it was unstable there. The test took the phonons by finite displacements (Phonopy), at the 4 wavevectors of a supercell of 24 atoms with 27 k-points, and long waves in every direction from the elastic constants under that stress. It misses instabilities at other wavevectors, and any that has healed by that strain. Wavevectors are in the conventional cell's reciprocal vectors. A long wave's stiffness isn't given where a phonon at Γ is imaginary. Gaps are those on the k-mesh. There is no spin–orbit coupling, zero-point motion or temperature.", "known_errors": "On the cases calculated so far, the main method missed its check against published measurements, most of them taken from abstracts or at second hand: a crystal's lowest limit in shear differed from the stress at an indenter's first pop-in by 38% (1.9 GPa) at the median of 22 crystals, and was the higher in 12, and the order was right in 83% of the pairs whose measurements differ by over 30%. In a sample of cases, a finer k-mesh with less smearing moved most peaks by under 1%, but several metals' by up to 7%. Where a curve pauses, the mesh can also decide whether that pause counts as the first peak, and so change the value severalfold. Single points in a second code, our DFT code, on the same structures gave most peak stresses within 2%, and all over 1 GPa within 6%. Where PBEsol's peak was estimated in the same way as HSE06's, as a test, it missed that functional's own by 1% at the median, but by over 10% in a few cases.", "peak_stress_GPa": {"r2SCAN": 26.2, "PBEsol": 26.0, "RPBE": 17.6, "HSE06": 25.3}, "agreement": "The methods span 8.6 GPa, or 36% of their mean size.", "strain_at_the_peak_percent": {"r2SCAN": 18.3, "PBEsol": 19.1, "RPBE": 14.0}, "how_the_path_ends": {"r2SCAN, PBEsol and RPBE": "The stress passes through a smooth peak."}, "earlier_instability": "In r²SCAN the path becomes unstable at about 5.9% strain and 10.9 GPa, which is 42% of its highest stress, by a long elastic wave that runs along about (-0.4, 0, 0.9) in x, y and z and moves the atoms along (0, 1, 0), or else by a phonon at Γ, which is imaginary in the same test. Beyond that the crystal would leave this path. It may fail there, or turn into a less symmetric form that carries more, which wasn't followed.", "peak_stress_over_modulus_under_this_load_r2SCAN": 0.138, "unstrained_crystal": {"space_group": "P4_2/nmc (137)", "conventional_cell_to_which_the_indices_refer": {"r2SCAN": {"a_ang": 3.572, "c_ang": 5.181}, "PBEsol": {"a_ang": 3.565, "c_ang": 5.152}, "RPBE": {"a_ang": 3.626, "c_ang": 5.326}}, "modulus_under_this_load_from_the_elastic_constants_r2SCAN_GPa": 190, "the_same_from_a_parabola_through_the_path's_first_three_points_r2SCAN_GPa": 191, "structure_r2SCAN": {"cell_ang": [[3.572, 0.0, 0.0], [0.0, 0.0, 3.572], [0.0, -5.181, 0.0]], "atoms_ang": ["Hf 0.000 0.000 0.000", "Hf 1.786 -2.590 1.786", "O 0.000 -1.030 1.786", "O 0.000 -3.620 1.786", "O 1.786 -1.561 0.000", "O 1.786 -4.151 0.000"]}}, "path_r2SCAN": {"columns": ["strain_percent", "stress_GPa", "energy_meV_per_atom", "volume_change_percent", "strain_along_z_percent", "the_Hf–O_bond_that_stretches_most_ang", "gap_eV"], "rows": ["0.0 | 0.0 | 0.0 | 0.0 | 0.0 | 2.372 | 5.23", "1.4 | 2.66 | 1.3 | 0.0 | 0.0 | 2.373 | 5.21", "3.5 | 6.6 | 8.0 | 0.1 | 0.1 | 2.379 | 5.08", "7.0 | 12.9 | 31.7 | 0.4 | 0.5 | 2.4 | 4.77", "10.5 | 18.5 | 70.2 | 0.9 | 1.1 | 2.437 | 4.39", "14.0 | 23.2 | 122.5 | 1.7 | 2.1 | 2.495 | 4.02", "17.5 | 26.0 | 186.8 | 3.2 | 3.9 | 2.592 | 3.73", "18.3 | 26.2 | 203.0 | 3.7 | 4.5 | 2.628 | 3.69", "19.2 | 26.1 | 222.5 | 4.6 | 5.2 | 2.677 | 3.68", "20.1 | 25.9 | 240.2 | 5.5 | 5.9 | 2.726 | 3.69", "21.0 | 24.9 | 258.8 | 6.9 | 6.8 | 2.806 | 3.76"]}, "tests_of_stability_r2SCAN": {"columns": ["strain_percent", "lowest_phonon", "stiffness_of_the_softest_long_wave_GPa"], "rows": ["3.5 | 1.81 THz at Γ | 14.8", "7.0 | 0.55i THz at Γ | –", "10.5 | 2.47i THz at Γ | –", "17.5 | 4.27i THz at Γ | –"]}, "path_PBEsol_strain_percent_and_stress_GPa": "0.0 0.0; 1.4 2.57; 3.5 6.38; 7.0 12.4; 10.5 17.9; 14.0 22.4; 17.5 25.5; 19.1 26.0; 21.0 25.4; 24.5 19.6", "path_RPBE_strain_percent_and_stress_GPa": "0.0 0.0; 1.4 2.19; 3.5 5.43; 7.0 10.6; 10.5 15.0; 12.2 16.7; 14.0 17.6; 14.4 17.6; 14.9 8.1; 15.8 8.47; 17.5 9.35", "at_the_highest_stress_r2SCAN": {"space_group": "P2/c (13)", "stresses_xx_yy_zz_yz_xz_xy_GPa_tension_positive": [-0.06, -0.01, 0.07, 0.0, 26.2, 0.0], "bonds_in_the_cell_with_their_lengths_unstrained_and_here_ang": ["4 Hf–O: 2.37 to 2.63", "4 Hf–O: 2.06 to 2.09", "4 Hf–O: 2.37 to 2.38", "4 Hf–O: 2.06 to 1.99"], "structure": {"cell_ang": [[3.406, 0.0, 0.0], [0.654, 0.0, 3.732], [0.0, -5.396, 0.0]], "atoms_ang": ["Hf 0.000 -0.078 0.000", "Hf 2.030 -2.620 1.866", "O 0.327 -0.952 1.866", "O 0.327 -3.652 1.866", "O 1.703 -1.746 0.000", "O 1.703 -4.441 0.000"]}}, "gaps_there_on_HSE06's_mesh_eV": {"HSE06": 4.64, "r2SCAN": 3.69}, "run_times": ["r²SCAN relaxation of the crystal, in VASP (6 atoms): 174 s on 16 vCPUs (AMD EPYC).", "r²SCAN relaxations along the path, in VASP (6 atoms): 1,351 s on 16 vCPUs (Intel Xeon).", "HSE06 single point at the peak, in VASP (6 atoms): 461 s on 32 vCPUs (AMD EPYC).", "r²SCAN single point at the peak, in VASP (6 atoms): 21 s on 16 vCPUs (AMD EPYC).", "r²SCAN phonons and stiffness of the unstrained crystal, in VASP (24 atoms): 403 s on 32 vCPUs (AMD EPYC).", "r²SCAN phonons and stiffness of the strained crystal, in VASP, 4 runs (24 atoms): 945 to 1,408 s each on 32 vCPUs (AMD EPYC).", "PBEsol relaxation of the crystal, in VASP (6 atoms): 78 s on 16 vCPUs (AMD EPYC).", "PBEsol relaxations along the path, in VASP (6 atoms): 541 s on 16 vCPUs (Intel Xeon).", "RPBE relaxation of the crystal, in VASP (6 atoms): 86 s on 16 vCPUs (AMD EPYC).", "RPBE relaxations along the path, in VASP, 2 runs (6 atoms): 123 to 1,302 s each on 16 vCPUs (AMD EPYC, Intel Xeon)."]}